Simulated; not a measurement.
{"series": "Guests on sites of Ru at the top of the slip by 1/3[-1 2 -1 0] on (1 0 -1 0) in hcp Ru", "what_changes": "the guest", "about": "These values are gathered from the members' own records, and the series may have further members that aren't given here. A pair of members is compared in the methods that have both. The methods disagree on it if two put it in opposite orders, each by more than any stated margin, and it's otherwise too close to tell if one is within that margin. Signs are counted likewise. A percentage is null where the mean size is within the margin. Agreement between methods doesn't show that they're right.", "quantities": [{"quantity": "the segregation energy on the site nearest the fault's middle, in eV", "methods_and_checks": ["Each energy is against a site far from the fault, and is negative where the fault binds the guest. r²SCAN relaxed a member in our DFT code, with plane waves and PAW, and any other functional is a single point on that structure, scaled to its own volume but for HSE06 and TASK. These segregation energies haven't been checked against measurements."], "members": [{"member": "a vacancy of Ru", "r2SCAN": -0.4, "PBEsol": -0.379, "RPBE": -0.367}, {"member": "Li on a site of Ru", "r2SCAN": -0.441, "PBEsol": -0.428, "RPBE": -0.408}, {"member": "Be on a site of Ru", "r2SCAN": -0.192, "PBEsol": -0.19, "RPBE": -0.165, "r2SCAN in VASP": -0.187}, {"member": "Mg on a site of Ru", "r2SCAN": -0.607, "PBEsol": -0.62, "RPBE": -0.577}, {"member": "Al on a site of Ru", "r2SCAN": -0.344, "PBEsol": -0.366, "RPBE": -0.32}, {"member": "Si on a site of Ru", "r2SCAN": -0.287, "PBEsol": -0.304, "RPBE": -0.276}, {"member": "P on a site of Ru", "note": "The two farthest sites differ by 0.026 eV, or 3% of the largest energy near the fault, so the reference is that uncertain.", "r2SCAN": -0.616, "PBEsol": -0.585, "RPBE": -0.577}, {"member": "S on a site of Ru", "note": "The guest lies 0.48 Å off its site at the reference, and not every direction was tried at each site. ", "r2SCAN": -0.93, "PBEsol": -0.904, "RPBE": -0.835}, {"member": "Ca on a site of Ru", "r2SCAN": -1.279, "PBEsol": -1.266, "RPBE": -1.21}, {"member": "Sc on a site of Ru", "note": "The two farthest sites differ by 0.045 eV, or 5% of the largest energy near the fault, so the reference is that uncertain.", "r2SCAN": -0.877, "PBEsol": -0.878, "RPBE": -0.825}, {"member": "Ti on a site of Ru", "note": "The two farthest sites differ by 0.060 eV, or 13% of the largest energy near the fault, so the reference is that uncertain.", "r2SCAN": -0.466, "PBEsol": -0.462, "RPBE": -0.431}, {"member": "V on a site of Ru", "note": "The two farthest sites differ by 0.055 eV, or 20% of the largest energy near the fault, so the reference is that uncertain.", "r2SCAN": -0.15, "PBEsol": -0.132, "RPBE": -0.128}, {"member": "Cr on a site of Ru", "note": "The two farthest sites differ by 0.032 eV, or 15% of the largest energy near the fault, so the reference is that uncertain. In PBEsol the largest moments at the main sites are 0, 0 and 0 μB, unlike r²SCAN's, so its energies are of another magnetic state. In RPBE the largest moments at the main sites are 0, 1.68 and 0.05 μB, unlike r²SCAN's, so its energies are of another magnetic state.", "r2SCAN": -0.11, "PBEsol": 0.105, "RPBE": 0.041}, {"member": "Mn on a site of Ru", "note": "In PBEsol the largest moments at the main sites are 1.41, 2.47 and 2.12 μB, unlike r²SCAN's, so its energies are of another magnetic state.", "r2SCAN": -0.266, "PBEsol": 0.005, "RPBE": -0.129}, {"member": "Co on a site of Ru", "note": "In PBEsol the largest moments at the main sites are 0, 0.75 and 0 μB, unlike r²SCAN's, so its energies are of another magnetic state. In RPBE the largest moments at the main sites are 0.34, 1.29 and 1.12 μB, unlike r²SCAN's, so its energies are of another magnetic state.", "r2SCAN": -0.082, "PBEsol": 0.092, "RPBE": 0.022}, {"member": "Ni on a site of Ru", "note": "The two farthest sites differ by 0.042 eV, or 19% of the largest energy near the fault, so the reference is that uncertain.", "r2SCAN": -0.098, "PBEsol": -0.087, "RPBE": -0.103}, {"member": "Cu on a site of Ru", "note": "The two farthest sites differ by 0.038 eV, or 10% of the largest energy near the fault, so the reference is that uncertain.", "r2SCAN": -0.267, "PBEsol": -0.258, "RPBE": -0.265}, {"member": "Zn on a site of Ru", "r2SCAN": -0.374, "PBEsol": -0.377, "RPBE": -0.369}, {"member": "Ga on a site of Ru", "r2SCAN": -0.386, "PBEsol": -0.402, "RPBE": -0.377}, {"member": "Ge on a site of Ru", "r2SCAN": -0.449, "PBEsol": -0.463, "RPBE": -0.432}, {"member": "As on a site of Ru", "r2SCAN": -0.667, "PBEsol": -0.666, "RPBE": -0.634}, {"member": "Se on a site of Ru", "r2SCAN": -1.003, "PBEsol": -0.979, "RPBE": -0.932}, {"member": "Y on a site of Ru", "note": "The two farthest sites differ by 0.038 eV, or 3% of the largest energy near the fault, so the reference is that uncertain.", "r2SCAN": -1.395, "PBEsol": -1.389, "RPBE": -1.304}, {"member": "Zr on a site of Ru", "note": "The two farthest sites differ by 0.055 eV, or 6% of the largest energy near the fault, so the reference is that uncertain.", "r2SCAN": -0.998, "PBEsol": -1.001, "RPBE": -0.919}, {"member": "Nb on a site of Ru", "note": "The two farthest sites differ by 0.057 eV, or 10% of the largest energy near the fault, so the reference is that uncertain.", "r2SCAN": -0.589, "PBEsol": -0.59, "RPBE": -0.527}, {"member": "Mo on a site of Ru", "note": "The two farthest sites differ by 0.046 eV, or 18% of the largest energy near the fault, so the reference is that uncertain.", "r2SCAN": -0.252, "PBEsol": -0.252, "RPBE": -0.213}, {"member": "Rh on a site of Ru", "note": "The two farthest sites differ by 0.029 eV, or 25% of the largest energy near the fault, so the reference is that uncertain.", "r2SCAN": -0.116, "PBEsol": -0.107, "RPBE": -0.115}, {"member": "Pd on a site of Ru", "note": "The two farthest sites differ by 0.052 eV, or 15% of the largest energy near the fault, so the reference is that uncertain.", "r2SCAN": -0.344, "PBEsol": -0.323, "RPBE": -0.33}, {"member": "Ag on a site of Ru", "note": "The two farthest sites differ by 0.055 eV, or 9% of the largest energy near the fault, so the reference is that uncertain.", "r2SCAN": -0.586, "PBEsol": -0.563, "RPBE": -0.562}, {"member": "Cd on a site of Ru", "note": "The two farthest sites differ by 0.040 eV, or 6% of the largest energy near the fault, so the reference is that uncertain.", "r2SCAN": -0.725, "PBEsol": -0.715, "RPBE": -0.698}, {"member": "In on a site of Ru", "r2SCAN": -0.744, "PBEsol": -0.755, "RPBE": -0.716}, {"member": "Sn on a site of Ru", "r2SCAN": -0.729, "PBEsol": -0.754, "RPBE": -0.7}, {"member": "Sb on a site of Ru", "r2SCAN": -0.77, "PBEsol": -0.798, "RPBE": -0.739}, {"member": "Te on a site of Ru", "r2SCAN": -0.93, "PBEsol": -0.948, "RPBE": -0.892}, {"member": "Hf on a site of Ru", "note": "The two farthest sites differ by 0.056 eV, or 6% of the largest energy near the fault, so the reference is that uncertain.", "r2SCAN": -0.897, "PBEsol": -0.917, "RPBE": -0.849}, {"member": "Ta on a site of Ru", "note": "The two farthest sites differ by 0.060 eV, or 11% of the largest energy near the fault, so the reference is that uncertain.", "r2SCAN": -0.548, "PBEsol": -0.566, "RPBE": -0.504}, {"member": "W on a site of Ru", "note": "The two farthest sites differ by 0.052 eV, or 23% of the largest energy near the fault, so the reference is that uncertain.", "r2SCAN": -0.23, "PBEsol": -0.245, "RPBE": -0.197}, {"member": "Re on a site of Ru", "note": "The two farthest sites differ by 0.035 eV, or 44% of the largest energy near the fault, so the reference is that uncertain.", "r2SCAN": -0.008, "PBEsol": -0.023, "RPBE": 0.01}, {"member": "Os on a site of Ru", "r2SCAN": 0.071, "PBEsol": 0.058, "RPBE": 0.076}, {"member": "Ir on a site of Ru", "note": "The two farthest sites differ by 0.017 eV, or 40% of the largest energy near the fault, so the reference is that uncertain.", "r2SCAN": -0.015, "PBEsol": -0.018, "RPBE": -0.01}, {"member": "Pt on a site of Ru", "note": "The two farthest sites differ by 0.045 eV, or 19% of the largest energy near the fault, so the reference is that uncertain.", "r2SCAN": -0.24, "PBEsol": -0.23, "RPBE": -0.226}, {"member": "Pb on a site of Ru", "r2SCAN": -0.951, "PBEsol": -0.969, "RPBE": -0.916}], "agreement": {"margin": 0.01, "all methods": {"on_each_member's_sign": {"agree": 37, "disagree": 2, "too_close_to_tell": 3}, "on_each_pair's_order": {"agree": 819, "disagree": 23, "too_close_to_tell": 19}}, "PBEsol against r2SCAN": {"on_each_member's_sign": {"agree": 38, "disagree": 2, "too_close_to_tell": 2}, "on_each_pair's_order": {"agree": 823, "disagree": 19, "too_close_to_tell": 19}, "mean_difference": 0.0152, "mean_absolute_difference_as_percent_of_the_mean_size": 5.5, "mean_absolute_difference_in_changes_between_members_as_percent_of_their_mean_size": 11.3}, "RPBE against r2SCAN": {"on_each_member's_sign": {"agree": 38, "disagree": 2, "too_close_to_tell": 2}, "on_each_pair's_order": {"agree": 831, "disagree": 12, "too_close_to_tell": 18}, "mean_difference": 0.0395, "mean_absolute_difference_as_percent_of_the_mean_size": 7.8, "mean_absolute_difference_in_changes_between_members_as_percent_of_their_mean_size": 8.9}}}, {"quantity": "the segregation energy on the next site, 1.7 Å from the fault's middle, in eV", "methods_and_checks": ["Each energy is against a site far from the fault, and is negative where the fault binds the guest. r²SCAN relaxed a member in our DFT code, with plane waves and PAW, and any other functional is a single point on that structure, scaled to its own volume but for HSE06 and TASK. These segregation energies haven't been checked against measurements."], "members": [{"member": "a vacancy of Ru", "r2SCAN": -0.548, "PBEsol": -0.577, "RPBE": -0.527}, {"member": "Li on a site of Ru", "r2SCAN": -0.51, "PBEsol": -0.517, "RPBE": -0.474}, {"member": "Be on a site of Ru", "r2SCAN": -0.592, "PBEsol": -0.592, "RPBE": -0.541, "r2SCAN in VASP": -0.597}, {"member": "Mg on a site of Ru", "r2SCAN": -0.588, "PBEsol": -0.592, "RPBE": -0.541}, {"member": "Al on a site of Ru", "r2SCAN": -0.591, "PBEsol": -0.593, "RPBE": -0.538}, {"member": "Si on a site of Ru", "r2SCAN": -0.737, "PBEsol": -0.729, "RPBE": -0.681}, {"member": "P on a site of Ru", "note": "The two farthest sites differ by 0.026 eV, or 3% of the largest energy near the fault, so the reference is that uncertain.", "r2SCAN": -0.978, "PBEsol": -0.949, "RPBE": -0.911}, {"member": "S on a site of Ru", "note": "The guest lies 0.48 Å off its site at the reference, and not every direction was tried at each site. ", "r2SCAN": -0.974, "PBEsol": -0.976, "RPBE": -0.867}, {"member": "Ca on a site of Ru", "r2SCAN": -0.929, "PBEsol": -0.92, "RPBE": -0.871}, {"member": "Sc on a site of Ru", "note": "The two farthest sites differ by 0.045 eV, or 5% of the largest energy near the fault, so the reference is that uncertain.", "r2SCAN": -0.633, "PBEsol": -0.625, "RPBE": -0.577}, {"member": "Ti on a site of Ru", "note": "The two farthest sites differ by 0.060 eV, or 13% of the largest energy near the fault, so the reference is that uncertain.", "r2SCAN": -0.41, "PBEsol": -0.392, "RPBE": -0.361}, {"member": "V on a site of Ru", "note": "The two farthest sites differ by 0.055 eV, or 20% of the largest energy near the fault, so the reference is that uncertain.", "r2SCAN": -0.275, "PBEsol": -0.252, "RPBE": -0.235}, {"member": "Cr on a site of Ru", "note": "The two farthest sites differ by 0.032 eV, or 15% of the largest energy near the fault, so the reference is that uncertain. In PBEsol the largest moments at the main sites are 0, 0 and 0 μB, unlike r²SCAN's, so its energies are of another magnetic state. In RPBE the largest moments at the main sites are 0, 1.68 and 0.05 μB, unlike r²SCAN's, so its energies are of another magnetic state.", "r2SCAN": -0.217, "PBEsol": -0.167, "RPBE": -0.157}, {"member": "Mn on a site of Ru", "note": "In PBEsol the largest moments at the main sites are 1.41, 2.47 and 2.12 μB, unlike r²SCAN's, so its energies are of another magnetic state.", "r2SCAN": -0.297, "PBEsol": -0.124, "RPBE": -0.188}, {"member": "Co on a site of Ru", "note": "In PBEsol the largest moments at the main sites are 0, 0.75 and 0 μB, unlike r²SCAN's, so its energies are of another magnetic state. In RPBE the largest moments at the main sites are 0.34, 1.29 and 1.12 μB, unlike r²SCAN's, so its energies are of another magnetic state.", "r2SCAN": -0.238, "PBEsol": -0.132, "RPBE": -0.143}, {"member": "Ni on a site of Ru", "note": "The two farthest sites differ by 0.042 eV, or 19% of the largest energy near the fault, so the reference is that uncertain.", "r2SCAN": -0.22, "PBEsol": -0.231, "RPBE": -0.205}, {"member": "Cu on a site of Ru", "note": "The two farthest sites differ by 0.038 eV, or 10% of the largest energy near the fault, so the reference is that uncertain.", "r2SCAN": -0.377, "PBEsol": -0.386, "RPBE": -0.355}, {"member": "Zn on a site of Ru", "r2SCAN": -0.535, "PBEsol": -0.544, "RPBE": -0.501}, {"member": "Ga on a site of Ru", "r2SCAN": -0.627, "PBEsol": -0.636, "RPBE": -0.582}, {"member": "Ge on a site of Ru", "r2SCAN": -0.73, "PBEsol": -0.734, "RPBE": -0.676}, {"member": "As on a site of Ru", "r2SCAN": -0.856, "PBEsol": -0.852, "RPBE": -0.793}, {"member": "Se on a site of Ru", "r2SCAN": -0.966, "PBEsol": -0.947, "RPBE": -0.884}, {"member": "Y on a site of Ru", "note": "The two farthest sites differ by 0.038 eV, or 3% of the largest energy near the fault, so the reference is that uncertain.", "r2SCAN": -0.94, "PBEsol": -0.931, "RPBE": -0.865}, {"member": "Zr on a site of Ru", "note": "The two farthest sites differ by 0.055 eV, or 6% of the largest energy near the fault, so the reference is that uncertain.", "r2SCAN": -0.608, "PBEsol": -0.6, "RPBE": -0.545}, {"member": "Nb on a site of Ru", "note": "The two farthest sites differ by 0.057 eV, or 10% of the largest energy near the fault, so the reference is that uncertain.", "r2SCAN": -0.343, "PBEsol": -0.327, "RPBE": -0.296}, {"member": "Mo on a site of Ru", "note": "The two farthest sites differ by 0.046 eV, or 18% of the largest energy near the fault, so the reference is that uncertain.", "r2SCAN": -0.163, "PBEsol": -0.147, "RPBE": -0.136}, {"member": "Rh on a site of Ru", "note": "The two farthest sites differ by 0.029 eV, or 25% of the largest energy near the fault, so the reference is that uncertain.", "r2SCAN": -0.019, "PBEsol": -0.025, "RPBE": -0.024}, {"member": "Pd on a site of Ru", "note": "The two farthest sites differ by 0.052 eV, or 15% of the largest energy near the fault, so the reference is that uncertain.", "r2SCAN": -0.166, "PBEsol": -0.166, "RPBE": -0.165}, {"member": "Ag on a site of Ru", "note": "The two farthest sites differ by 0.055 eV, or 9% of the largest energy near the fault, so the reference is that uncertain.", "r2SCAN": -0.425, "PBEsol": -0.416, "RPBE": -0.411}, {"member": "Cd on a site of Ru", "note": "The two farthest sites differ by 0.040 eV, or 6% of the largest energy near the fault, so the reference is that uncertain.", "r2SCAN": -0.614, "PBEsol": -0.615, "RPBE": -0.588}, {"member": "In on a site of Ru", "r2SCAN": -0.689, "PBEsol": -0.701, "RPBE": -0.652}, {"member": "Sn on a site of Ru", "r2SCAN": -0.738, "PBEsol": -0.755, "RPBE": -0.693}, {"member": "Sb on a site of Ru", "r2SCAN": -0.808, "PBEsol": -0.821, "RPBE": -0.756}, {"member": "Te on a site of Ru", "r2SCAN": -0.908, "PBEsol": -0.91, "RPBE": -0.847}, {"member": "Hf on a site of Ru", "note": "The two farthest sites differ by 0.056 eV, or 6% of the largest energy near the fault, so the reference is that uncertain.", "r2SCAN": -0.571, "PBEsol": -0.57, "RPBE": -0.522}, {"member": "Ta on a site of Ru", "note": "The two farthest sites differ by 0.060 eV, or 11% of the largest energy near the fault, so the reference is that uncertain.", "r2SCAN": -0.352, "PBEsol": -0.342, "RPBE": -0.311}, {"member": "W on a site of Ru", "note": "The two farthest sites differ by 0.052 eV, or 23% of the largest energy near the fault, so the reference is that uncertain.", "r2SCAN": -0.189, "PBEsol": -0.174, "RPBE": -0.161}, {"member": "Re on a site of Ru", "note": "The two farthest sites differ by 0.035 eV, or 44% of the largest energy near the fault, so the reference is that uncertain.", "r2SCAN": -0.08, "PBEsol": -0.068, "RPBE": -0.067}, {"member": "Os on a site of Ru", "r2SCAN": -0.01, "PBEsol": -0.006, "RPBE": -0.008}, {"member": "Ir on a site of Ru", "note": "The two farthest sites differ by 0.017 eV, or 40% of the largest energy near the fault, so the reference is that uncertain.", "r2SCAN": 0.006, "PBEsol": 0.001, "RPBE": 0.001}, {"member": "Pt on a site of Ru", "note": "The two farthest sites differ by 0.045 eV, or 19% of the largest energy near the fault, so the reference is that uncertain.", "r2SCAN": -0.094, "PBEsol": -0.099, "RPBE": -0.097}, {"member": "Pb on a site of Ru", "r2SCAN": -0.847, "PBEsol": -0.86, "RPBE": -0.803}], "agreement": {"margin": 0.01, "all methods": {"on_each_member's_sign": {"agree": 40, "disagree": 0, "too_close_to_tell": 2}, "on_each_pair's_order": {"agree": 818, "disagree": 14, "too_close_to_tell": 29}}, "PBEsol against r2SCAN": {"on_each_member's_sign": {"agree": 40, "disagree": 0, "too_close_to_tell": 2}, "on_each_pair's_order": {"agree": 822, "disagree": 11, "too_close_to_tell": 28}, "mean_difference": 0.00921, "mean_absolute_difference_as_percent_of_the_mean_size": 3.3, "mean_absolute_difference_in_changes_between_members_as_percent_of_their_mean_size": 7.8}, "RPBE against r2SCAN": {"on_each_member's_sign": {"agree": 40, "disagree": 0, "too_close_to_tell": 2}, "on_each_pair's_order": {"agree": 825, "disagree": 7, "too_close_to_tell": 29}, "mean_difference": 0.0436, "mean_absolute_difference_as_percent_of_the_mean_size": 8.7, "mean_absolute_difference_in_changes_between_members_as_percent_of_their_mean_size": 9.0}}}]}